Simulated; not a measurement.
{"material": "Pmn2₁ Ag₃PSe₄(010) on P4/nmm LaOF(101)", "family": "junctions of semiconductors and insulators", "design": {"substrate": "LaOF", "film": "Ag3PSe4", "fit": 1}, "method": "One abrupt interface between two stoichiometric slabs in vacuum, at 0 K, with the film strained to the substrate. Indices are on the axes of each space group's standard setting. Each crystal was relaxed beforehand in r²SCAN+rVV10 in VASP. The learned potential PET-MAD ranked its faces and endings, and with D3 chose the arrangement, and but for magnetic metals and some other magnets set the film's thinning and inner displacements and each slab's far face, which DFT holds as they are. r²SCAN+rVV10 in our DFT code (PAW, 480 eV, dipole correction) relaxed up to 6 Å on each side of the interface, and the same atoms of each slab alone, for up to three pairs of endings. The values are those of the pair with the highest work of separation less the cost of its two cuts, which is the potential's less what the bare slabs gain in DFT. Band edges are those of the unstrained bulk crystals in HSE06, plus any spin–orbit shift from r²SCAN in VASP, lined up by the atoms' potentials in each slab's middle, and followed to the interface along any field there.", "check_against_measurements": {"summary": "The valence offsets were compared with published measurements on 103 pairs, whatever face was measured, and the conduction offsets on 40, many of them derived from measured gaps. They were 0.91 and 0.93 eV off (root mean square). Half of the valence offsets were within 0.38 eV, but 19 missed by over 1 eV, and the worst by 3.9 eV. Sorted afterwards, those with a face that is said to be made neutral by a partly filled plane, or with a warning of a field, did no better than predicting no change, and those with a gap of over 6 eV were about 1.2 eV off. The work and the dipole are unchecked. About a fifth of the library was added after this comparison: most of its magnets, ordered alloys and semimetals, every crystal of over 24 atoms, and those with Pr, Nd or a noble gas.", "properties": {"valence offset": {"bar": "missed, with a mean error in a change of 0.92 eV, against a bar of 0.35 and 1.76 for predicting no change", "least_change_taken_as_resolved": "0.95 eV"}, "conduction offset": {"bar": "missed, with a mean error in a change of 0.70 eV, against a bar of 0.35 and 1.42 for predicting no change", "least_change_taken_as_resolved": "0.95 eV"}}}, "warnings": ["Nothing tests how far the two crystals would react in time, or whether this interface could be grown. Other faces, endings or oxygen contents can give very different values."], "substrate": {"formula": "LaOF", "space_group": "P4/nmm", "lattice_lengths_A": [4.059, 4.059, 5.797], "face": "(101)", "cells_in_the_ending": 1, "outer_planes_before_relaxing": "OF, La₂ at 0.8 Å, OF at 1.7 Å", "on_the_relaxed_bare_face": "each element's outermost atom lies at a depth of 0.0 Å for O, 0.0 Å for F and 0.7 Å for La", "hse06_gap_eV": 6.39, "r2scan_rvv10_gap_without_spin_orbit_coupling_eV": 5.02, "spin_orbit_coupling_included": true, "bare_ionisation_energy_eV": 6.68, "bare_electron_affinity_eV": 0.29}, "film": {"formula": "Ag3PSe4", "space_group": "Pmn2_1", "lattice_lengths_A": [7.972, 7.166, 6.817], "face": "(010)", "cells_in_the_ending": 1, "outer_planes_before_relaxing": "Se₂, Ag₂ at 0.3 Å, PSe at 1.1 Å, Ag at 1.4 Å", "on_the_relaxed_bare_face": "each element's outermost atom lies at a depth of 0.0 Å for Se, 1.0 Å for Ag and 1.1 Å for P", "note": "The lattice lengths are the unstrained crystal's, and the bare levels the strained film's.", "hse06_gap_eV": 1.33, "r2scan_rvv10_gap_without_spin_orbit_coupling_eV": 0.7, "spin_orbit_coupling_included": true, "bare_ionisation_energy_eV": 5.77, "bare_electron_affinity_eV": 4.44}, "fit": "1 cell of Ag₃PSe₄(010) on 2 of LaOF(101), with [001] along [10-1], in 57.4 Å² and 136 atoms; the film is strained by +3.8% and +1.8% in the plane and −3.4% along its normal", "values": {"valence_offset_eV": 1.88, "conduction_offset_eV": -3.19, "work_of_separation_J_per_m2": 0.57, "shortest_distance_across_A": 2.3, "interface_dipole_eV": 0.96, "alignment": "straddling (type I), with the lower conduction edge in Ag₃PSe₄ and the higher valence edge in Ag₃PSe₄"}, "standard_errors": {}, "definitions": {"valence_offset_eV": "The film's valence edge less the substrate's.", "conduction_offset_eV": "The film's conduction edge less the substrate's.", "work_of_separation_J_per_m2": "The energy to part the interface into two relaxed slabs, with the film still strained.", "shortest_distance_across_A": "The shortest distance between an atom of the substrate and one of the film.", "interface_dipole_eV": "How far joining raises the film's levels against the substrate's, from where a common vacuum level puts them."}, "search": ["the learned potential PET-MAD, with D3's dispersion, relaxed 32 placings, and has a work of separation of 0.59 J/m² for this one", "LaOF ends, before relaxing and in one cell of its face, in OF, La₂ at 0.8 Å, OF at 1.7 Å", "Ag₃PSe₄ ends, before relaxing and in one cell of its face, in Se₂, Ag₂ at 0.3 Å, PSe at 1.1 Å, Ag at 1.4 Å"], "other_endings": [], "bonding": "shortest distance across 2.30 Å (Ag–O, the film's atom first); contacts within 1.17 times their covalent radii and 0.7 Å of both atoms' shortest: Ag–O 3.5 per nm² at 2.30 Å, Se–La 5.2 per nm² at 3.29–3.68 Å", "structure": {"cell_A": [[0.0, 7.077, 0.0], [-8.117, 0.0, 0.0], [0.0, 0.0, 60.48]], "symbols": "O F La La O F O F La La O F O F La La O F O F La La O F O F La La O F O F La La O F O F La La O F O F La La O F O F La La O F O F La La O F O F La La O F O F La La O F Se Se Ag Ag Se P Ag Se Se Ag P Se Ag Ag Se Se Se Se Ag Ag Se P Ag Se Se Ag P Se Ag Ag Se Se Se Se Ag Ag Se P Ag Se Se Ag P Se Ag Ag Se Se Se Se Ag Ag Se P Ag Se Se Ag P Se Ag Ag Se Se", "substrate_atoms": 72, "positions_from_the_learned_potential_A": [[-2.03, 1.32, 7.33], [-4.05, 4.91, 7.35], [-4.06, 0.35, 8.01], [-2.03, 3.52, 8.22], [-4.06, 2.5, 8.97], [-2.03, 6.05, 9.0], [-2.03, 3.67, 10.59], [-4.06, 0.15, 10.57], [-4.06, 2.65, 11.32], [-2.03, 5.86, 11.54], [-4.06, 4.84, 12.27], [-2.03, 1.3, 12.27], [-2.03, 6.01, 13.93], [-4.06, 2.47, 13.93], [-4.06, 4.98, 14.65], [-2.03, 1.12, 14.88], [-4.06, 0.09, 15.6], [-2.03, 3.63, 15.6], [-2.03, 1.26, 17.26], [-4.06, 4.8, 17.26], [-4.06, 0.23, 17.98], [-2.03, 3.45, 18.2], [-4.06, 2.42, 18.92], [-2.03, 5.96, 18.92], [-2.03, 3.58, 20.58], [-4.06, 0.05, 20.58], [-4.07, 2.56, 21.32], [-2.03, 5.78, 21.53], [-4.07, 4.75, 22.26], [-2.03, 1.21, 22.25], [-2.03, 5.97, 23.87], [-4.02, 2.31, 23.85], [-4.07, 4.89, 24.62], [-2.04, 1.03, 24.83], [-4.04, 0.02, 25.59], [-2.03, 3.53, 25.36], [-6.09, 1.32, 7.33], [-8.11, 4.91, 7.35], [-8.11, 0.35, 8.01], [-6.09, 3.52, 8.22], [-8.12, 2.5, 8.97], [-6.09, 6.05, 9.0], [-6.09, 3.67, 10.59], [-8.11, 0.15, 10.57], [-0.0, 2.65, 11.32], [-6.09, 5.86, 11.54], [0.0, 4.84, 12.27], [-6.09, 1.3, 12.27], [-6.09, 6.01, 13.93], [0.0, 2.47, 13.93], [0.0, 4.98, 14.65], [-6.09, 1.12, 14.88], [0.0, 0.09, 15.6], [-6.09, 3.63, 15.6], [-6.09, 1.26, 17.26], [0.0, 4.8, 17.26], [0.0, 0.23, 17.98], [-6.09, 3.45, 18.2], [0.0, 2.42, 18.92], [-6.09, 5.96, 18.92], [-6.09, 3.58, 20.58], [0.0, 0.05, 20.58], [-8.12, 2.56, 21.32], [-6.09, 5.79, 21.54], [-8.11, 4.75, 22.26], [-6.09, 1.23, 22.28], [-6.09, 6.0, 23.9], [-0.04, 2.3, 23.85], [-0.01, 4.89, 24.63], [-6.09, 1.02, 24.91], [-0.03, 0.02, 25.59], [-6.09, 3.49, 25.1], [-0.25, 0.37, 53.15], [-3.88, 0.36, 53.13], [-0.02, 2.68, 52.09], [-4.05, 2.7, 52.11], [-2.04, 4.5, 52.28], [-2.06, 6.73, 52.06], [-6.15, 7.03, 51.66], [-6.1, 4.14, 51.41], [-2.03, 0.56, 49.99], [-2.06, 3.32, 49.88], [-6.09, 3.24, 49.39], [-6.08, 1.01, 49.23], [-0.11, 6.54, 48.63], [-3.93, 6.53, 48.62], [-7.93, 3.96, 48.35], [-4.27, 3.97, 48.32], [-0.21, 0.44, 46.14], [-3.88, 0.42, 46.12], [-7.98, 3.0, 45.84], [-4.16, 3.0, 45.82], [-2.01, 4.55, 45.18], [-2.04, 6.78, 45.06], [-6.14, 6.92, 44.74], [-6.09, 4.16, 44.51], [-2.03, 0.62, 43.03], [-2.08, 3.38, 42.81], [-6.09, 3.24, 42.49], [-6.08, 1.01, 42.37], [-0.11, 6.54, 41.71], [-3.93, 6.53, 41.7], [-7.93, 3.96, 41.43], [-4.27, 3.97, 41.4], [-0.21, 0.44, 39.21], [-3.88, 0.42, 39.19], [-7.98, 3.0, 38.92], [-4.16, 3.0, 38.9], [-2.01, 4.55, 38.25], [-2.04, 6.78, 38.13], [-6.14, 6.92, 37.82], [-6.09, 4.16, 37.59], [-2.03, 0.62, 36.11], [-2.08, 3.38, 35.88], [-6.09, 3.24, 35.56], [-6.08, 1.01, 35.44], [-0.11, 6.54, 34.79], [-3.93, 6.53, 34.77], [-7.93, 3.96, 34.51], [-4.27, 3.97, 34.48], [-0.21, 0.44, 32.29], [-3.88, 0.42, 32.27], [-7.98, 3.0, 32.0], [-4.16, 3.0, 31.97], [-2.02, 4.57, 31.53], [-2.04, 6.78, 31.23], [-6.12, 6.89, 30.87], [-6.09, 4.19, 30.74], [-2.04, 0.53, 29.15], [-2.07, 3.18, 29.33], [-6.1, 3.33, 28.7], [-6.1, 1.09, 28.55], [-0.03, 6.55, 27.87], [-4.05, 6.56, 27.87], [-8.03, 3.94, 27.76], [-4.18, 3.95, 27.75]], "relaxed_positions_A": [[-2.03, 1.32, 7.33], [-4.05, 4.91, 7.35], [-4.06, 0.35, 8.01], [-2.03, 3.52, 8.22], [-4.06, 2.5, 8.97], [-2.03, 6.05, 9.0], [-2.03, 3.67, 10.59], [-4.06, 0.15, 10.57], [-4.06, 2.65, 11.32], [-2.03, 5.86, 11.54], [-4.06, 4.84, 12.27], [-2.03, 1.3, 12.27], [-2.03, 6.01, 13.93], [-4.06, 2.47, 13.93], [-4.06, 4.98, 14.65], [-2.03, 1.12, 14.88], [-4.06, 0.09, 15.6], [-2.03, 3.63, 15.6], [-2.03, 1.26, 17.26], [-4.06, 4.8, 17.26], [-4.06, 0.23, 17.98], [-2.03, 3.45, 18.2], [-4.06, 2.42, 18.92], [-2.03, 5.96, 18.92], [-2.03, 3.58, 20.58], [-4.06, 0.05, 20.58], [-4.06, 2.55, 21.31], [-2.03, 5.78, 21.52], [-4.06, 4.75, 22.26], [-2.03, 1.2, 22.26], [-2.03, 5.96, 23.88], [-4.02, 2.3, 23.85], [-4.06, 4.88, 24.61], [-2.03, 1.03, 24.82], [-4.04, 0.03, 25.6], [-2.03, 3.52, 25.36], [-6.09, 1.32, 7.33], [-8.11, 4.91, 7.35], [-8.11, 0.35, 8.01], [-6.09, 3.52, 8.22], [-8.12, 2.5, 8.97], [-6.09, 6.05, 9.0], [-6.09, 3.67, 10.59], [-8.11, 0.15, 10.57], [-0.0, 2.65, 11.32], [-6.09, 5.86, 11.54], [0.0, 4.84, 12.27], [-6.09, 1.3, 12.27], [-6.09, 6.01, 13.93], [0.0, 2.47, 13.93], [0.0, 4.98, 14.65], [-6.09, 1.12, 14.88], [0.0, 0.09, 15.6], [-6.09, 3.63, 15.6], [-6.09, 1.26, 17.26], [0.0, 4.8, 17.26], [0.0, 0.23, 17.98], [-6.09, 3.45, 18.2], [0.0, 2.42, 18.92], [-6.09, 5.96, 18.92], [-6.09, 3.58, 20.58], [0.0, 0.05, 20.58], [-8.11, 2.55, 21.31], [-6.09, 5.79, 21.53], [-8.11, 4.75, 22.26], [-6.09, 1.22, 22.29], [-6.09, 5.99, 23.9], [-0.04, 2.3, 23.85], [-0.0, 4.88, 24.61], [-6.09, 1.02, 24.89], [-0.03, 0.03, 25.6], [-6.09, 3.48, 25.11], [-0.25, 0.36, 53.18], [-3.88, 0.35, 53.15], [-0.02, 2.66, 52.11], [-4.05, 2.69, 52.14], [-2.04, 4.48, 52.3], [-2.06, 6.72, 52.09], [-6.15, 7.02, 51.69], [-6.1, 4.12, 51.44], [-2.04, 0.55, 50.02], [-2.06, 3.31, 49.9], [-6.09, 3.23, 49.41], [-6.08, 1.0, 49.25], [-0.11, 6.53, 48.66], [-3.93, 6.51, 48.65], [-7.94, 3.94, 48.38], [-4.27, 3.96, 48.35], [-0.21, 0.43, 46.16], [-3.88, 0.4, 46.14], [-7.99, 2.99, 45.87], [-4.17, 2.98, 45.85], [-2.01, 4.54, 45.2], [-2.04, 6.77, 45.08], [-6.15, 6.91, 44.77], [-6.09, 4.15, 44.54], [-2.04, 0.61, 43.06], [-2.09, 3.36, 42.83], [-6.1, 3.23, 42.51], [-6.08, 1.0, 42.39], [-0.11, 6.53, 41.74], [-3.93, 6.51, 41.72], [-7.94, 3.94, 41.45], [-4.27, 3.96, 41.42], [-0.21, 0.43, 39.24], [-3.88, 0.4, 39.22], [-7.99, 2.99, 38.95], [-4.17, 2.98, 38.92], [-2.01, 4.54, 38.28], [-2.04, 6.77, 38.16], [-6.15, 6.91, 37.84], [-6.09, 4.15, 37.61], [-2.04, 0.61, 36.13], [-2.09, 3.36, 35.91], [-6.1, 3.23, 35.59], [-6.08, 1.0, 35.47], [-0.11, 6.53, 34.81], [-3.93, 6.51, 34.8], [-7.94, 3.94, 34.53], [-4.27, 3.96, 34.5], [-0.21, 0.43, 32.32], [-3.88, 0.4, 32.29], [-7.99, 2.99, 32.02], [-4.17, 2.98, 32.0], [-2.02, 4.55, 31.54], [-2.04, 6.76, 31.25], [-6.12, 6.87, 30.91], [-6.09, 4.17, 30.76], [-2.03, 0.55, 29.18], [-2.05, 3.23, 29.28], [-6.1, 3.29, 28.72], [-6.09, 1.05, 28.57], [-0.07, 6.56, 27.83], [-3.99, 6.56, 27.83], [-8.0, 3.93, 27.76], [-4.19, 3.94, 27.76]], "largest_force_eV_per_A": 0.013}, "run_times": ["structure search with the learned potential PET-MAD and D3 (136 atoms): 296 s on 16 vCPUs (AMD EPYC).", "r²SCAN+rVV10 potentials and edges of a bulk crystal in our DFT code, 2 runs (6 to 16 atoms): 4 to 12 s each on 16 vCPUs (AMD EPYC).", "HSE06 band edges of a bulk crystal in our DFT code, 2 runs (6 to 16 atoms): 8 to 16 s each on 16 vCPUs (AMD EPYC).", "r²SCAN+rVV10 relaxation of a slab in our DFT code, 3 runs (64 to 136 atoms): 49 to 405 s each on 16 vCPUs (AMD EPYC).", "r²SCAN+rVV10 single point of a slab in our DFT code, 3 runs (64 to 136 atoms): 56 to 564 s each on 16 vCPUs (AMD EPYC)."]}